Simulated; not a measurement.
{"material": "Pnma Sb₂Se₃(100) on Pna2₁ CdP₂(100)", "family": "junctions of semiconductors and insulators", "design": {"substrate": "CdP2", "film": "Sb2Se3", "fit": 1}, "method": "One abrupt interface between two stoichiometric slabs in vacuum, at 0 K, with the film strained to the substrate. Indices are on the axes of each space group's standard setting. Each crystal was relaxed beforehand in r²SCAN+rVV10 in VASP. The learned potential PET-MAD ranked its faces and endings, and with D3 chose the arrangement, and but for magnetic metals and some other magnets set the film's thinning and inner displacements and each slab's far face, which DFT holds as they are. r²SCAN+rVV10 in our DFT code (PAW, 480 eV, dipole correction) relaxed up to 6 Å on each side of the interface, and the same atoms of each slab alone, for up to three pairs of endings. The values are those of the pair with the highest work of separation less the cost of its two cuts, which is the potential's less what the bare slabs gain in DFT. Band edges are those of the unstrained bulk crystals in HSE06, plus any spin–orbit shift from r²SCAN in VASP, lined up by the atoms' potentials in each slab's middle, and followed to the interface along any field there.", "check_against_measurements": {"summary": "The valence offsets were compared with published measurements on 103 pairs, whatever face was measured, and the conduction offsets on 40, many of them derived from measured gaps. They were 0.91 and 0.93 eV off (root mean square). Half of the valence offsets were within 0.38 eV, but 19 missed by over 1 eV, and the worst by 3.9 eV. Sorted afterwards, those with a face that is said to be made neutral by a partly filled plane, or with a warning of a field, did no better than predicting no change, and those with a gap of over 6 eV were about 1.2 eV off. The work and the dipole are unchecked. About a fifth of the library was added after this comparison: most of its magnets, ordered alloys and semimetals, every crystal of over 24 atoms, and those with Pr, Nd or a noble gas.", "properties": {"valence offset": {"bar": "missed, with a mean error in a change of 0.92 eV, against a bar of 0.35 and 1.76 for predicting no change", "least_change_taken_as_resolved": "0.95 eV"}, "conduction offset": {"bar": "missed, with a mean error in a change of 0.70 eV, against a bar of 0.35 and 1.42 for predicting no change", "least_change_taken_as_resolved": "0.95 eV"}}}, "warnings": ["Nothing tests how far the two crystals would react in time, or whether this interface could be grown. Other faces, endings or oxygen contents can give very different values."], "substrate": {"formula": "CdP2", "space_group": "Pna2_1", "lattice_lengths_A": [9.919, 5.402, 5.17], "face": "(100)", "cells_in_the_ending": 1, "outer_planes_before_relaxing": "Cd, P at 0.3 Å, P₂ at 1.5 Å, P at 2.7 Å", "on_the_relaxed_bare_face": "each element's outermost atom lies at a depth of 0.0 Å for P and 0.3 Å for Cd", "hse06_gap_eV": 2.12, "r2scan_rvv10_gap_without_spin_orbit_coupling_eV": 1.6, "spin_orbit_coupling_included": true, "bare_ionisation_energy_eV": 5.06, "bare_electron_affinity_eV": 2.94}, "film": {"formula": "Sb2Se3", "space_group": "Pnma", "lattice_lengths_A": [11.993, 3.991, 11.636], "face": "(100)", "cells_in_the_ending": 1, "outer_planes_before_relaxing": "Se, SbSe at 0.9 Å, SbSe at 2.0 Å, SbSe at 3.0 Å", "on_the_relaxed_bare_face": "each element's outermost atom lies at a depth of 0.0 Å for Se and 0.8 Å for Sb", "note": "The lattice lengths are the unstrained crystal's, and the bare levels the strained film's.", "hse06_gap_eV": 1.34, "r2scan_rvv10_gap_without_spin_orbit_coupling_eV": 1.12, "spin_orbit_coupling_included": true, "bare_ionisation_energy_eV": 5.47, "bare_electron_affinity_eV": 4.13}, "fit": "3 cells of Sb₂Se₃(100) on 5 of CdP₂(100), with [001] along [012], in 139.7 Å² and 240 atoms; the film is strained by +1.9% and −1.6% in the plane and +0.3% along its normal", "values": {"valence_offset_eV": -0.51, "conduction_offset_eV": -1.29, "work_of_separation_J_per_m2": 0.33, "shortest_distance_across_A": 2.71, "interface_dipole_eV": -0.1, "alignment": "staggered (type II), with the lower conduction edge in Sb₂Se₃ and the higher valence edge in CdP₂"}, "standard_errors": {}, "definitions": {"valence_offset_eV": "The film's valence edge less the substrate's.", "conduction_offset_eV": "The film's conduction edge less the substrate's.", "work_of_separation_J_per_m2": "The energy to part the interface into two relaxed slabs, with the film still strained.", "shortest_distance_across_A": "The shortest distance between an atom of the substrate and one of the film.", "interface_dipole_eV": "How far joining raises the film's levels against the substrate's, from where a common vacuum level puts them."}, "search": ["the learned potential PET-MAD, with D3's dispersion, relaxed 32 placings, and has a work of separation of 0.39 J/m² for this one", "CdP₂ ends, before relaxing and in one cell of its face, in Cd, P at 0.3 Å, P₂ at 1.5 Å, P at 2.7 Å", "Sb₂Se₃ ends, before relaxing and in one cell of its face, in Se, SbSe at 0.9 Å, SbSe at 2.0 Å, SbSe at 3.0 Å"], "other_endings": [], "bonding": "shortest distance across 2.71 Å (Se–Cd, the film's atom first); contacts within 1.17 times their covalent radii and 0.7 Å of both atoms' shortest: Se–Cd 1.4 per nm² at 2.71–2.84 Å", "structure": {"cell_A": [[-10.34, 5.402, 0.0], [-5.17, -10.805, 0.0], [0.0, 0.0, 56.0]], "symbols": "Cd P P P P Cd Cd P P P P Cd Cd P P P P Cd Cd P P P P Cd Cd P P P P Cd Cd P P P P Cd Cd P P P P Cd Cd P P P P Cd Cd P P P P Cd Cd P P P P Cd Cd P P P P Cd Cd P P P P Cd Cd P P P P Cd Cd P P P P Cd Cd P P P P Cd Cd P P P P Cd Cd P P P P Cd Cd P P P P Cd Cd P P P P Cd Cd P P P P Cd Se Sb Se Se Sb Sb Se Se Sb Se Se Sb Se Se Sb Sb Se Se Sb Se Se Sb Se Se Sb Sb Se Se Sb Se Se Sb Se Se Sb Sb Se Se Sb Se Se Sb Se Se Sb Sb Se Se Sb Se Se Sb Se Se Sb Sb Se Se Sb Se Se Sb Se Se Sb Sb Se Se Sb Se Se Sb Se Se Sb Sb Se Se Sb Se Se Sb Se Se Sb Sb Se Se Sb Se Se Sb Se Se Sb Sb Se Se Sb Se Se Sb Se Se Sb Sb Se Se Sb Se Se Sb Se Se Sb Sb Se Se Sb Se", "substrate_atoms": 120, "positions_from_the_learned_potential_A": [[-7.55, -4.76, 6.82], [-5.82, -2.9, 6.54], [-6.93, -1.56, 7.83], [-9.63, -3.91, 7.98], [-8.55, -2.39, 9.09], [-10.33, -0.56, 9.43], [-7.75, -3.24, 11.32], [-5.96, -5.08, 11.65], [-6.98, -1.23, 12.78], [-9.57, -4.18, 12.9], [-8.55, -0.32, 14.03], [-10.34, -2.16, 14.36], [-7.75, -4.86, 16.28], [-5.96, -3.02, 16.61], [-6.98, -1.48, 17.74], [-9.57, -3.93, 17.86], [-8.55, -2.38, 18.99], [-10.34, -0.54, 19.32], [-7.67, -3.21, 21.2], [-5.88, -5.03, 21.55], [-6.98, -1.21, 22.71], [-9.51, -4.27, 22.64], [-8.54, -0.2, 23.9], [-10.13, -2.2, 23.91], [-7.55, 0.64, 6.82], [-5.82, 2.5, 6.54], [-12.1, -6.96, 7.83], [-9.63, 1.5, 7.98], [-8.55, 3.02, 9.09], [-10.33, 4.85, 9.43], [-7.75, 2.16, 11.32], [-5.96, 0.32, 11.65], [-12.15, -6.63, 12.78], [-9.57, 1.23, 12.9], [-13.72, -5.72, 14.03], [-10.34, 3.24, 14.36], [-7.75, 0.54, 16.28], [-5.96, 2.38, 16.61], [-12.15, -6.88, 17.74], [-9.57, 1.48, 17.86], [-8.55, 3.02, 18.99], [-10.34, 4.86, 19.32], [-7.7, 2.14, 21.2], [-5.94, 0.31, 21.57], [-12.18, -6.62, 22.66], [-9.6, 1.16, 22.65], [-13.57, -5.66, 24.11], [-10.14, 3.3, 23.86], [-2.38, -4.76, 6.82], [-10.99, 2.5, 6.54], [-1.76, -1.56, 7.83], [-4.46, -3.91, 7.98], [-3.38, -2.39, 9.09], [-5.16, -0.56, 9.43], [-2.58, -3.24, 11.32], [-11.13, 0.32, 11.65], [-1.81, -1.23, 12.78], [-4.4, -4.18, 12.9], [-3.38, -0.32, 14.03], [-5.17, -2.16, 14.36], [-2.58, -4.86, 16.28], [-11.13, 2.38, 16.61], [-1.81, -1.48, 17.74], [-4.4, -3.93, 17.86], [-3.38, -2.38, 18.99], [-5.17, -0.54, 19.32], [-2.65, -3.24, 21.26], [-11.27, 0.27, 21.51], [-1.87, -1.23, 22.67], [-4.37, -4.18, 22.93], [-3.26, -0.24, 24.06], [-5.12, -2.08, 24.3], [-2.38, 0.64, 6.82], [-5.82, -8.31, 6.54], [-6.93, -6.96, 7.83], [-4.46, 1.5, 7.98], [-8.55, -7.79, 9.09], [-10.33, -5.96, 9.43], [-7.75, -8.64, 11.32], [-0.79, 0.32, 11.65], [-6.98, -6.63, 12.78], [-4.4, 1.23, 12.9], [-8.55, -5.72, 14.03], [-10.34, -7.56, 14.36], [-2.58, 0.54, 16.28], [-5.96, -8.42, 16.61], [-6.98, -6.88, 17.74], [-4.4, 1.48, 17.86], [-8.55, -7.79, 18.99], [-10.34, -5.94, 19.32], [-7.71, -8.67, 21.22], [-0.77, 0.3, 21.59], [-6.98, -6.59, 22.57], [-4.32, 1.16, 22.82], [-8.41, -5.62, 23.9], [-10.18, -7.5, 24.0], [-12.72, -4.76, 6.82], [-10.99, -2.9, 6.54], [-12.1, -1.56, 7.83], [-4.46, -9.31, 7.98], [-13.72, -2.39, 9.09], [-5.16, -5.96, 9.43], [-12.92, -3.24, 11.32], [-11.13, -5.08, 11.65], [-12.15, -1.23, 12.78], [-14.74, -4.18, 12.9], [-3.38, -5.72, 14.03], [-5.17, -7.56, 14.36], [-12.92, -4.86, 16.28], [-11.13, -3.02, 16.61], [-12.15, -1.48, 17.74], [-14.74, -3.93, 17.86], [-13.72, -2.38, 18.99], [-5.17, -5.94, 19.32], [-12.99, -3.22, 21.28], [-11.22, -5.08, 21.49], [-12.23, -1.22, 22.76], [-14.72, -4.25, 22.92], [-3.28, -5.6, 24.16], [-5.06, -7.44, 24.02], [-4.13, -7.68, 49.46], [-4.8, -5.12, 48.6], [-10.89, -1.88, 48.65], [-7.52, -6.02, 47.48], [-12.86, -3.15, 47.41], [-8.62, -3.18, 46.48], [-3.93, -5.54, 46.22], [-10.8, -4.36, 45.38], [-6.5, -6.5, 45.15], [-7.28, -3.9, 44.32], [-13.31, -3.0, 43.35], [-10.84, -2.0, 42.56], [-4.73, -5.25, 42.37], [-9.97, -4.66, 41.47], [-4.37, -7.63, 41.2], [-7.05, -3.98, 40.46], [-11.78, -1.54, 40.18], [-6.67, -6.36, 39.29], [-10.92, -4.19, 39.09], [-8.44, -3.21, 38.31], [-4.13, -7.71, 37.34], [-4.88, -5.09, 36.55], [-11.0, -1.86, 36.36], [-7.48, -6.05, 35.45], [-13.08, -3.07, 35.18], [-8.67, -3.13, 34.44], [-3.94, -5.56, 34.17], [-10.77, -4.35, 33.28], [-6.53, -6.52, 33.08], [-7.28, -3.9, 32.29], [-13.31, -2.97, 31.31], [-10.74, -2.04, 30.52], [-4.83, -5.27, 30.14], [-9.97, -4.6, 29.41], [-4.22, -7.71, 29.1], [-6.67, -4.2, 28.25], [-11.78, -1.5, 28.16], [-6.62, -6.53, 26.99], [-11.01, -4.15, 27.1], [-8.55, -3.05, 26.18], [-2.41, -4.08, 49.46], [-3.07, -1.52, 48.6], [-9.16, 1.72, 48.65], [-5.8, -2.41, 47.48], [-11.14, 0.45, 47.41], [-6.9, 0.42, 46.48], [-2.2, -1.94, 46.22], [-9.08, -0.76, 45.38], [-4.78, -2.89, 45.15], [-5.56, -0.3, 44.32], [-11.59, 0.6, 43.35], [-9.11, 1.6, 42.56], [-3.0, -1.65, 42.37], [-8.24, -1.06, 41.47], [-2.64, -4.03, 41.2], [-5.33, -0.37, 40.46], [-10.06, 2.06, 40.18], [-4.95, -2.76, 39.29], [-9.19, -0.58, 39.09], [-6.72, 0.39, 38.31], [-2.41, -4.11, 37.34], [-3.15, -1.49, 36.55], [-9.27, 1.74, 36.36], [-5.75, -2.45, 35.45], [-11.36, 0.53, 35.18], [-6.95, 0.47, 34.44], [-2.21, -1.95, 34.17], [-9.05, -0.75, 33.28], [-4.81, -2.91, 33.08], [-5.56, -0.3, 32.29], [-11.65, 0.53, 31.36], [-9.06, 1.54, 30.61], [-2.99, -1.73, 30.29], [-8.22, -1.01, 29.51], [-2.46, -4.11, 29.16], [-5.11, -0.38, 28.39], [-10.18, 2.16, 28.3], [-4.78, -2.76, 26.99], [-9.01, -0.58, 27.05], [-6.57, 0.41, 26.34], [-0.68, -0.48, 49.46], [-6.52, -8.73, 48.6], [-12.61, -5.48, 48.65], [-4.07, 1.19, 47.48], [-9.42, 4.05, 47.41], [-10.34, -6.78, 46.48], [-5.65, -9.14, 46.22], [-7.36, 2.85, 45.38], [-3.06, 0.71, 45.15], [-9.01, -7.5, 44.32], [-9.87, 4.21, 43.35], [-12.56, -5.6, 42.56], [-6.45, -8.85, 42.37], [-6.52, 2.55, 41.47], [-0.92, -0.43, 41.2], [-8.77, -7.58, 40.46], [-13.5, -5.15, 40.18], [-3.23, 0.84, 39.29], [-7.47, 3.02, 39.09], [-10.17, -6.81, 38.31], [-0.68, -0.5, 37.34], [-6.6, -8.69, 36.55], [-12.72, -5.46, 36.36], [-4.03, 1.15, 35.45], [-9.63, 4.13, 35.18], [-10.4, -6.73, 34.44], [-5.66, -9.16, 34.17], [-7.33, 2.86, 33.28], [-3.08, 0.69, 33.08], [-9.01, -7.5, 32.29], [-9.84, 4.24, 31.4], [-12.51, -5.61, 30.59], [-6.38, -8.83, 30.33], [-6.58, 2.52, 29.56], [-0.83, -0.61, 29.21], [-8.3, -7.77, 28.69], [-13.51, -5.17, 28.19], [-3.1, 0.9, 27.2], [-7.46, 3.01, 27.18], [-10.28, -6.82, 26.57]], "relaxed_positions_A": [[-7.55, -4.76, 6.82], [-5.82, -2.9, 6.54], [-6.93, -1.56, 7.83], [-9.63, -3.91, 7.98], [-8.55, -2.39, 9.09], [-10.33, -0.56, 9.43], [-7.75, -3.24, 11.32], [-5.96, -5.08, 11.65], [-6.98, -1.23, 12.78], [-9.57, -4.18, 12.9], [-8.55, -0.32, 14.03], [-10.34, -2.16, 14.36], [-7.75, -4.86, 16.28], [-5.96, -3.02, 16.61], [-6.98, -1.48, 17.74], [-9.57, -3.93, 17.86], [-8.55, -2.38, 18.99], [-10.34, -0.54, 19.32], [-7.67, -3.24, 21.2], [-5.87, -5.04, 21.56], [-7.01, -1.23, 22.74], [-9.53, -4.29, 22.66], [-8.59, -0.24, 23.95], [-10.25, -2.18, 23.77], [-7.55, 0.64, 6.82], [-5.82, 2.5, 6.54], [-12.1, -6.96, 7.83], [-9.63, 1.5, 7.98], [-8.55, 3.02, 9.09], [-10.33, 4.85, 9.43], [-7.75, 2.16, 11.32], [-5.96, 0.32, 11.65], [-12.15, -6.63, 12.78], [-9.57, 1.23, 12.9], [-13.72, -5.72, 14.03], [-10.34, 3.24, 14.36], [-7.75, 0.54, 16.28], [-5.96, 2.38, 16.61], [-12.15, -6.88, 17.74], [-9.57, 1.48, 17.86], [-8.55, 3.02, 18.99], [-10.34, 4.86, 19.32], [-7.74, 2.13, 21.22], [-5.96, 0.29, 21.6], [-12.22, -6.64, 22.72], [-9.63, 1.17, 22.73], [-13.56, -5.62, 24.19], [-10.14, 3.33, 23.92], [-2.38, -4.76, 6.82], [-10.99, 2.5, 6.54], [-1.76, -1.56, 7.83], [-4.46, -3.91, 7.98], [-3.38, -2.39, 9.09], [-5.16, -0.56, 9.43], [-2.58, -3.24, 11.32], [-11.13, 0.32, 11.65], [-1.81, -1.23, 12.78], [-4.4, -4.18, 12.9], [-3.38, -0.32, 14.03], [-5.17, -2.16, 14.36], [-2.58, -4.86, 16.28], [-11.13, 2.38, 16.61], [-1.81, -1.48, 17.74], [-4.4, -3.93, 17.86], [-3.38, -2.38, 18.99], [-5.17, -0.54, 19.32], [-2.66, -3.22, 21.27], [-11.27, 0.29, 21.53], [-1.87, -1.22, 22.71], [-4.39, -4.15, 22.95], [-3.25, -0.22, 24.1], [-5.1, -2.05, 24.29], [-2.38, 0.64, 6.82], [-5.82, -8.31, 6.54], [-6.93, -6.96, 7.83], [-4.46, 1.5, 7.98], [-8.55, -7.79, 9.09], [-10.33, -5.96, 9.43], [-7.75, -8.64, 11.32], [-0.79, 0.32, 11.65], [-6.98, -6.63, 12.78], [-4.4, 1.23, 12.9], [-8.55, -5.72, 14.03], [-10.34, -7.56, 14.36], [-2.58, 0.54, 16.28], [-5.96, -8.42, 16.61], [-6.98, -6.88, 17.74], [-4.4, 1.48, 17.86], [-8.55, -7.79, 18.99], [-10.34, -5.94, 19.32], [-7.7, -8.69, 21.21], [-0.75, 0.29, 21.62], [-6.98, -6.59, 22.58], [-4.33, 1.16, 22.81], [-8.4, -5.62, 23.92], [-10.15, -7.5, 23.95], [-12.72, -4.76, 6.82], [-10.99, -2.9, 6.54], [-12.1, -1.56, 7.83], [-4.46, -9.31, 7.98], [-13.72, -2.39, 9.09], [-5.16, -5.96, 9.43], [-12.92, -3.24, 11.32], [-11.13, -5.08, 11.65], [-12.15, -1.23, 12.78], [-14.74, -4.18, 12.9], [-3.38, -5.72, 14.03], [-5.17, -7.56, 14.36], [-12.92, -4.86, 16.28], [-11.13, -3.02, 16.61], [-12.15, -1.48, 17.74], [-14.74, -3.93, 17.86], [-13.72, -2.38, 18.99], [-5.17, -5.94, 19.32], [-13.02, -3.25, 21.28], [-11.23, -5.11, 21.52], [-12.33, -1.18, 22.73], [-14.73, -4.23, 22.96], [-3.28, -5.54, 24.21], [-5.05, -7.4, 24.03], [-4.11, -7.69, 49.45], [-4.78, -5.14, 48.59], [-10.87, -1.89, 48.64], [-7.51, -6.03, 47.46], [-12.85, -3.16, 47.39], [-8.61, -3.19, 46.47], [-3.91, -5.55, 46.21], [-10.79, -4.37, 45.36], [-6.49, -6.51, 45.14], [-7.27, -3.91, 44.31], [-13.3, -3.01, 43.34], [-10.82, -2.02, 42.55], [-4.71, -5.26, 42.36], [-9.95, -4.67, 41.46], [-4.35, -7.65, 41.18], [-7.03, -3.99, 40.44], [-11.77, -1.56, 40.17], [-6.66, -6.37, 39.28], [-10.9, -4.2, 39.08], [-8.43, -3.22, 38.29], [-4.11, -7.72, 37.32], [-4.86, -5.1, 36.54], [-10.98, -1.87, 36.35], [-7.46, -6.06, 35.44], [-13.06, -3.08, 35.17], [-8.66, -3.14, 34.43], [-3.92, -5.57, 34.16], [-10.76, -4.36, 33.27], [-6.52, -6.53, 33.06], [-7.27, -3.91, 32.28], [-13.28, -2.99, 31.33], [-10.71, -2.0, 30.49], [-4.78, -5.28, 30.25], [-9.94, -4.55, 29.4], [-4.21, -7.63, 29.16], [-6.82, -4.03, 28.21], [-11.8, -1.48, 28.18], [-6.57, -6.43, 27.05], [-10.96, -4.19, 27.06], [-8.37, -3.12, 26.15], [-2.39, -4.09, 49.45], [-3.06, -1.54, 48.59], [-9.15, 1.71, 48.64], [-5.78, -2.43, 47.46], [-11.13, 0.44, 47.39], [-6.88, 0.41, 46.47], [-2.19, -1.95, 46.21], [-9.06, -0.77, 45.36], [-4.76, -2.91, 45.14], [-5.55, -0.31, 44.31], [-11.58, 0.59, 43.34], [-9.1, 1.59, 42.55], [-2.99, -1.66, 42.36], [-8.23, -1.07, 41.46], [-2.63, -4.04, 41.18], [-5.31, -0.39, 40.44], [-10.04, 2.05, 40.17], [-4.94, -2.77, 39.28], [-9.18, -0.6, 39.08], [-6.7, 0.38, 38.29], [-2.39, -4.12, 37.32], [-3.14, -1.5, 36.54], [-9.26, 1.73, 36.35], [-5.74, -2.46, 35.44], [-11.34, 0.52, 35.17], [-6.94, 0.46, 34.43], [-2.2, -1.97, 34.16], [-9.03, -0.76, 33.27], [-4.79, -2.93, 33.06], [-5.55, -0.31, 32.28], [-11.61, 0.56, 31.39], [-9.04, 1.56, 30.56], [-2.96, -1.69, 30.34], [-8.19, -1.01, 29.48], [-2.5, -4.12, 29.23], [-5.1, -0.36, 28.41], [-10.15, 2.13, 28.27], [-4.78, -2.7, 27.04], [-8.91, -0.6, 26.94], [-6.53, 0.44, 26.32], [-0.67, -0.49, 49.45], [-6.51, -8.74, 48.59], [-12.6, -5.49, 48.64], [-4.06, 1.18, 47.46], [-9.4, 4.04, 47.39], [-10.33, -6.79, 46.47], [-5.64, -9.15, 46.21], [-7.34, 2.83, 45.36], [-3.04, 0.7, 45.14], [-8.99, -7.51, 44.31], [-9.85, 4.19, 43.34], [-12.54, -5.62, 42.55], [-6.44, -8.86, 42.36], [-6.5, 2.53, 41.46], [-0.9, -0.44, 41.18], [-8.76, -7.59, 40.44], [-13.49, -5.16, 40.17], [-3.21, 0.83, 39.28], [-7.45, 3.0, 39.08], [-10.15, -6.82, 38.29], [-0.67, -0.52, 37.32], [-6.59, -8.7, 36.54], [-12.7, -5.47, 36.35], [-4.02, 1.14, 35.44], [-9.62, 4.12, 35.17], [-10.38, -6.74, 34.43], [-5.65, -9.17, 34.16], [-7.31, 2.84, 33.27], [-3.07, 0.68, 33.06], [-8.99, -7.51, 32.28], [-9.81, 4.26, 31.37], [-12.5, -5.57, 30.58], [-6.39, -8.86, 30.35], [-6.56, 2.53, 29.55], [-0.85, -0.57, 29.21], [-8.28, -7.7, 28.66], [-13.44, -5.15, 28.16], [-3.12, 0.95, 27.17], [-7.45, 3.03, 27.17], [-10.24, -6.8, 26.57]], "largest_force_eV_per_A": 0.03}, "run_times": ["structure search with the learned potential PET-MAD and D3 (240 atoms): 588 s on 16 vCPUs (AMD EPYC).", "r²SCAN+rVV10 potentials and edges of a bulk crystal in our DFT code, 2 runs (12 to 20 atoms): 7 to 27 s each on 16 vCPUs (AMD EPYC).", "HSE06 band edges of a bulk crystal in our DFT code, 2 runs (12 to 20 atoms): 13 to 43 s each on 16 vCPUs (AMD EPYC).", "r²SCAN+rVV10 relaxation of a slab in our DFT code, 3 runs (120 to 240 atoms): 105 to 1,968 s each on 16 vCPUs (AMD EPYC, Intel Xeon).", "r²SCAN+rVV10 single point of a slab in our DFT code, 3 runs (120 to 240 atoms): 51 to 740 s each on 16 vCPUs (AMD EPYC, Intel Xeon)."]}